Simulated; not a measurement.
{"property": "segregation of a dopant, solute or vacancy to a planar fault", "host": "Pt", "host_structure": "fcc", "fault": "coherent twin boundary on (1 1 1)", "guest": "a vacancy of Pt", "series": ["Guests on sites of Pt at the coherent twin boundary on (1 1 1) in fcc Pt"], "definition": "A segregation energy is that of the cell with the guest at a site, less that with it at the reference, 9.1 Å from the fault's middle. A negative one means that the fault binds the guest.", "method": "r²SCAN, with plane waves and PAW, in a fixed periodic cell of 192 sites, in which the faults lie 18 Å apart and the guest 9.7 Å from its images. The learned potential PET-MAD, which knows no charge, relaxed 15 starts, with the guest or its neighbours pushed off each site. r²SCAN relaxed every atom, from each ideal site, keeping each start's symmetry. The plane waves faded out smoothly about a cutoff of 570 eV, with Gaussian smearing of 0.2 eV, and energies are taken to zero width. It was relaxed on 4×4×1 k-points, and its energy is on 7×7×2. The DFT code's search for lower electronic states ran on each final structure, on the coarser mesh, and included magnetic ones. PBEsol and RPBE repeated the main sites as single points on r²SCAN's structures, at 330 and 330 eV. The structures were scaled by 0.994 for PBEsol and 1.013 for RPBE, which brings the pure host to that functional's own volume. There is no spin–orbit coupling, and no vibration or temperature. Neighbours are listed out to 3.40 Å, or to 1.22 times the nearest one's distance if that is more.", "known_errors": "These segregation energies haven't been checked against measurements. Wider or longer cells, or denser k-meshes, moved the energies of ten substitutional solutes in nonmagnetic elemental metals by 0.005 eV (5%) on average, and at most by 0.02. Larger cells weren't tried in compounds. A search with three times the starts and no symmetry changed one of 13 cases drawn at random, none of them an interstitial, by over 0.01 eV. That was Ni in TiN, by 0.06, which can leave its site in several directions. A metal's expansion is an estimate, corrected by the finer mesh's stress and a guessed stiffness, and can differ by 0.05 Å from its relaxed structure's.", "segregation_energy_on_the_site_nearest_the_fault's_middle_eV": {"r2SCAN": 0.083, "PBEsol": 0.061, "RPBE": 0.059}, "agreement": "The methods agree on the sign. They span 0.024, or 35% of their mean size.", "lowest_site_near_the_fault": {"height_ang": -4.57, "segregation_energy_eV": {"r2SCAN": -0.036, "PBEsol": -0.029, "RPBE": -0.028}}, "sites": [{"height_ang": 0.0, "segregation_energy_eV": {"r2SCAN": 0.083, "PBEsol": 0.061, "RPBE": 0.059}, "r2SCAN": {"without_the_guest": {"stacking": "hexagonal", "neighbours_ang": "6 Pt at 2.787, 6 Pt at 2.808", "bader_charge_e": -0.01}, "neighbours_ang": "12 Pt at 2.714", "segregation_on_the_coarser_mesh_eV": 0.063}}, {"height_ang": -2.3, "segregation_energy_eV": {"r2SCAN": 0.011, "PBEsol": 0.004, "RPBE": 0.003}, "r2SCAN": {"without_the_guest": {"stacking": "cubic", "neighbours_ang": "9 Pt at 2.786, 3 Pt at 2.808", "bader_charge_e": 0.0}, "neighbours_ang": "3 Pt at 2.687, 6 Pt at 2.720, 3 Pt at 2.735", "segregation_on_the_coarser_mesh_eV": 0.002}}, {"height_ang": -4.57, "segregation_energy_eV": {"r2SCAN": -0.036, "PBEsol": -0.029, "RPBE": -0.028}, "r2SCAN": {"without_the_guest": {"stacking": "cubic", "neighbours_ang": "12 Pt at 2.786", "bader_charge_e": 0.0}, "neighbours_ang": "3 Pt at 2.690, 3 Pt at 2.696, 6 Pt at 2.718", "segregation_on_the_coarser_mesh_eV": -0.046}}, {"height_ang": -6.85, "segregation_energy_eV": {"r2SCAN": -0.005}, "r2SCAN": {"without_the_guest": {"stacking": "cubic", "neighbours_ang": "12 Pt at 2.787", "bader_charge_e": 0.0}, "neighbours_ang": "6 Pt at 2.695, 6 Pt at 2.719", "segregation_on_the_coarser_mesh_eV": -0.009}}, {"height_ang": -9.12, "role": "the reference", "stands_at_eV": 0.0, "r2SCAN": {"without_the_guest": {"stacking": "cubic", "neighbours_ang": "12 Pt at 2.787", "bader_charge_e": 0.0}, "neighbours_ang": "6 Pt at 2.697, 6 Pt at 2.719"}}], "relaxation_volume_at_the_reference_from_the_cell's_pressure_r2SCAN_ang3": -6.9, "clean_fault_r2SCAN": {"energy_mJ_per_m2": 163, "expansion_along_the_normal_ang": 0.04, "volume_for_each_site_ang3": 15.34}, "perfect_crystal_r2SCAN": {"space_group": "Fm-3m (225)", "unstrained_cell_to_which_the_indices_refer": {"a_ang": 3.942, "b_ang": 3.942, "c_ang": 3.942, "alpha": 90.0, "beta": 90.0, "gamma": 90.0}, "bulk_modulus_at_fixed_shape_and_sites_GPa": 271}, "structures_r2SCAN": {"about": "The atoms are those nearest the guest, in Å from it, with z along the fault's normal.", "cell_ang": [[8.361, -4.827, 0.0], [0.0, 9.655, 0.0], [0.0, 0.0, 36.49]], "at_a_height_of_0.0_ang": ["Pt -1.358 0.784 -2.213", "Pt -1.358 0.784 2.213", "Pt 0.000 -1.568 -2.213", "Pt 0.000 -1.568 2.213", "Pt 1.358 0.784 -2.213", "Pt 1.358 0.784 2.213", "Pt 1.351 2.356 0.000", "Pt 2.716 -0.008 0.000", "Pt -1.365 -2.348 0.000", "Pt 1.365 -2.348 0.000", "Pt -2.716 -0.008 0.000", "Pt -1.351 2.356 0.000", "Pt -2.803 -1.618 -2.276", "Pt -2.803 -1.618 2.276", "Pt 2.803 -1.618 -2.276", "Pt 2.803 -1.618 2.276", "Pt 0.000 3.237 -2.276", "Pt 0.000 3.237 2.276", "Pt -1.391 -0.803 -4.510", "Pt -1.391 -0.803 4.510", "Pt 1.391 -0.803 -4.510", "Pt 1.391 -0.803 4.510", "Pt 0.000 1.606 -4.510", "Pt 0.000 1.606 4.510", "Pt 4.158 0.788 -2.283", "Pt 4.158 0.788 2.283", "Pt -2.762 3.207 -2.283", "Pt -2.762 3.207 2.283", "Pt -1.397 -3.995 -2.283", "Pt -1.397 -3.995 2.283"], "at_the_reference": ["Pt 1.354 0.782 -2.197", "Pt -1.354 -0.782 2.197", "Pt 1.354 -0.782 2.197", "Pt 0.000 -1.564 -2.197", "Pt 0.000 1.564 2.197", "Pt -1.354 0.782 -2.197", "Pt 1.359 2.354 0.000", "Pt 2.719 0.000 0.000", "Pt -1.359 -2.354 0.000", "Pt 1.359 -2.354 0.000", "Pt -2.719 0.000 0.000", "Pt -1.359 2.354 0.000", "Pt 2.801 1.617 2.254", "Pt -2.801 -1.617 -2.254", "Pt 0.000 -3.234 2.254", "Pt 2.801 -1.617 -2.254", "Pt -2.801 1.617 2.254", "Pt 0.000 3.234 -2.254", "Pt 1.391 0.803 4.496", "Pt -1.391 -0.803 -4.496", "Pt 0.000 -1.606 4.496", "Pt 1.391 -0.803 -4.496", "Pt -1.391 0.803 4.496", "Pt 0.000 1.606 -4.496", "Pt -4.155 -0.786 2.254", "Pt 2.759 3.205 -2.254", "Pt -2.759 -3.205 2.254", "Pt 4.155 0.786 -2.254", "Pt -1.396 -3.992 -2.254", "Pt 2.759 -3.205 2.254"]}, "run_times": ["r²SCAN relaxation of the perfect crystal, in the DFT code (1 atoms): 16 s on 8 vCPUs (AMD EPYC).", "r²SCAN relaxation of a fault, with single points of it and of the perfect crystal, in the DFT code, in which at least one calculation stopped for want of memory (16 atoms): 1,510 s on 16 vCPUs (Intel Xeon).", "a search of a guest's sites and forms on the learned potential PET-MAD (192 atoms): 121 s on 16 vCPUs (AMD EPYC).", "r²SCAN runs of the wide cell without a guest, in the DFT code (192 atoms): 97 s on 16 vCPUs (AMD EPYC).", "r²SCAN runs of the wide cell without a guest, in the DFT code (192 atoms): 38 s on one H100.", "r²SCAN relaxation and single point of a guest at one site, in the DFT code, 5 runs (191 atoms): 92 to 107 s each on one H100.", "PBEsol search for the perfect crystal's volume, in the DFT code (1 atoms): 5 s on 8 vCPUs (AMD EPYC).", "PBEsol single points on r²SCAN's structures, in the DFT code, 4 runs (191 atoms): 727 to 1,102 s each on 16 vCPUs (AMD EPYC 9755, Intel Xeon 6975P-C).", "RPBE search for the perfect crystal's volume, in the DFT code (1 atoms): 5 s on 8 vCPUs (AMD EPYC).", "RPBE single points on r²SCAN's structures, in the DFT code, 4 runs (191 atoms): 765 to 1,176 s each on 16 vCPUs (AMD EPYC 9755, Intel Xeon 6975P-C)."]}